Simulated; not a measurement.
{"formula": "RaMoN3", "space_group": "C2/m", "property": "band gap", "method": {"name": "HSE06, without phonons or spin–orbit coupling, but for the values that name the coupling", "program": "dft", "known_error": "In our tests on 150 semiconductors to which it gave 1 to 4 eV, HSE06 missed the measured gap by 0.3 eV on average, and was up to about 1 eV too narrow in ionic ones."}, "notes": ["HSE06's band edges were sought on its k-mesh, at points where the ground state's bands lie at or near their edges, and where its own levels pointed to a narrower gap. So a place that symmetry doesn't fix is usually taken from those bands, and is only rough.", "The change that spin–orbit coupling makes to the gap is from HSE06 made self-consistent with it.", "Coordinates of k are in the reciprocal axes of the conventional cell.", "The remaining notes are on the crystal's structure and ground state.", "Nearly all the compounds of Ra from which the hull is built are copies of like elements' compounds, so a missing competing phase is likelier than usual."], "values": {"band_gap_eV": 1.24, "gap_type": "indirect", "valence_top_at": "zone-boundary point k = (0.5, 0.5, −0.5)", "conduction_bottom_at": "zone-boundary point k = (1, 0, 0)", "least_direct_gap_eV": 1.36, "least_direct_gap_at": "near k = (0.33, 0, −0.05)", "band_gap_with_spin_orbit_eV": 1.24, "least_direct_gap_with_spin_orbit_eV": 1.36}, "structure": {"cell": {"a": 13.611, "b": 3.954, "c": 6.719, "beta": 105.02}, "sites": [["Ra", "4i", 0.1036, 0, 0.3184], ["Mo", "4i", 0.3376, 0, 0.1164], ["N", "4i", 0.1883, 0, 0.9814], ["N", "4i", 0.3525, 0, 0.3856], ["N", "4i", 0.4698, 0, 0.0621]], "relaxed_in": "r²SCAN", "starting_structure": "a guess, made by putting other elements into another crystal's structure, with its cell estimated from like compounds, by learned potentials and a fit to DFT's volumes"}, "ground_state": {"method": "r²SCAN", "program": "dft", "energy_above_hull_meV_per_atom": 37, "band_gap_eV": 0.75, "band_gap_with_spin_orbit_eV": 0.74, "magnetic_order": "none"}, "run_times": {"this_property": ["HSE06 single point with band energies, 2 runs (10 atoms): 22 s (30 k-points, bands at 4 k-points) and 40 s (96 k-points, bands at 6 k-points) on 16 vCPUs (Intel Xeon).", "HSE06 single point (10 atoms, 96 k-points): 26 s on 16 vCPUs (Intel Xeon).", "HSE06+SOC single point with band energies (10 atoms, 30 k-points, bands at 4 k-points): 8.3 min on 32 vCPUs (Intel Xeon).", "Together these used 4.8 vCPU-hours."]}}